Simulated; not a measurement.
{"material": "Fd-3m LaNi₂(110) on R3m BaTiO₃(11-20)", "family": "metals on semiconductors and insulators", "design": {"substrate": "BaTiO3 R3m", "film": "LaNi2", "fit": 1}, "method": "One abrupt interface between two stoichiometric slabs in vacuum, at 0 K, with the film strained to the substrate. Indices are on the axes of each space group's standard setting. Each crystal was relaxed beforehand in r²SCAN+rVV10 in VASP. The learned potential PET-MAD ranked its faces and endings, and with D3 chose the arrangement, and but for magnetic metals and some other magnets set the film's thinning and inner displacements and each slab's far face, which DFT holds as they are. r²SCAN+rVV10 in our DFT code (PAW, 480 eV, dipole correction) relaxed up to 6 Å on each side of the interface, and the same atoms of each slab alone, for up to three pairs of endings. The values are those of the pair with the highest work of separation less the cost of its two cuts, which is the potential's less what the bare slabs gain in DFT. Band edges are those of the unstrained bulk crystals in HSE06, plus any spin–orbit shift from r²SCAN in VASP, lined up by the atoms' potentials in each slab's middle, and followed to the interface along any field there.", "check_against_measurements": {"summary": "The barriers were compared with published measurements on 249 pairs, whatever face was measured and with a pair's two barriers related by its measured gap, and were 0.45 eV off for electrons and 0.53 for holes (root mean square), with the largest misses on wide gaps. Their differences between two substrates under one metal beat predicting none, though for electrons only narrowly without the gaps of over 5 eV, but those between two metals on one substrate didn't: they were 0.44 eV off against 0.38, though 70% of those measured at 0.2 eV or more had the right sign. The works were compared with those of 62 pairs, mostly from liquid drops on ceramics or glass and then raised by 28% (the median by which the solid metals' calculated surface energies exceed their liquids' measured surface tensions), and were 0.76 J/m² too high on average, most of all on nitrides, SiC and diamond, and their differences were worse than predicting none (1.04 against 0.54 J/m²). The dipole is unchecked. Where two metals' barriers were calculated to differ by 0.65 eV or more, the measured difference was typically a third of that, so a ranking of metals is the calculation's, and may not hold in real contacts. The 25 electron barriers that were calculated at 0.6 eV or less, with 1.5 eV or more for holes, were 0.5 eV too low on average. About a fifth of the library was added after this comparison: most of its magnets, ordered alloys and semimetals, every crystal of over 24 atoms, and those with Pr, Nd or a noble gas. Eleven electron barriers with those metals, seven of them Cr's, were then 0.77 eV off, or 0.43 without Cr on BN, which was 2.2 eV too low. Three more were stopped unfinished.", "properties": {"electron barrier": {"bar": "missed, with an error in a change of substrate of 0.63 eV, against a bar of 0.40 and 1.31 for predicting no change", "least_change_taken_as_resolved": "0.65 eV"}, "hole barrier": {"bar": "missed, with an error in a change of substrate of 0.80 eV, against a bar of 0.40 and 1.71 for predicting no change", "least_change_taken_as_resolved": "0.8 eV"}}, "failed": {"a barrier's change between two metals on one substrate": "an error of 0.44 eV, against a bar of 0.40 and 0.38 for predicting no change", "work of separation": "an error in a change of 1.04 J/m², against a bar of 0.45 and 0.54 for predicting no change"}}, "known_limit": "Against measurements of liquid metals on crystals with a gap, this method's works of separation did worse than predicting no change. They are those of ideal, clean faces, and can be many times the measured ones, above all on diamond, SiC and nitrides.", "warnings": ["Nothing tests how far the two crystals would react in time, or whether this interface could be grown. Other faces, endings or oxygen contents can give very different values."], "caution": "Some of these results are doubtful; see the notes after them.", "substrate": {"formula": "BaTiO3", "space_group": "R3m", "lattice_lengths_A": [5.654, 5.654, 6.944], "face": "(11-20)", "cells_in_the_ending": 1, "outer_planes_before_relaxing": "O, BaTiO at 1.4 Å, O₂ at 2.8 Å (the cut goes through a plane of O₂, and leaves it partly filled, with O)", "on_the_relaxed_bare_face": "each element's outermost atom lies at a depth of 0.0 Å for O, 1.0 Å for Ba and 1.2 Å for Ti", "hse06_gap_eV": 3.67, "r2scan_rvv10_gap_without_spin_orbit_coupling_eV": 2.6, "spin_orbit_coupling_included": true, "bare_ionisation_energy_eV": 7.01, "bare_electron_affinity_eV": 3.35}, "film": {"formula": "LaNi2", "space_group": "Fd-3m", "lattice_lengths_A": [7.277, 7.277, 7.277], "face": "(110)", "cells_in_the_ending": 1, "outer_planes_before_relaxing": "Ni₂, La₂Ni₂ at 1.3 Å, Ni₂ at 2.6 Å", "on_the_relaxed_bare_face": "each element's outermost atom lies at a depth of 0.0 Å for La and 1.3 Å for Ni", "note": "The lattice lengths are the unstrained crystal's, and the bare levels the strained film's.", "bare_work_function_eV": 2.62}, "fit": "2 cells of LaNi₂(110) on 3 of BaTiO₃(11-20), with [001] along [0001], in 68.0 Å² and 165 atoms; the film is strained by −4.6% and −4.8% in the plane and +6.5% along its normal", "values": {"electron_barrier_eV": 0.24, "hole_barrier_eV": 3.43, "work_of_separation_J_per_m2": 1.62, "shortest_distance_across_A": 1.9, "interface_dipole_eV": -0.97}, "standard_errors": {"electron_barrier_eV": 0.2, "hole_barrier_eV": 0.2, "interface_dipole_eV": 0.2}, "definitions": {"electron_barrier_eV": "The substrate's conduction edge less the Fermi level.", "hole_barrier_eV": "The Fermi level less the substrate's valence edge.", "work_of_separation_J_per_m2": "The energy to part the interface into two relaxed slabs, with the film still strained.", "shortest_distance_across_A": "The shortest distance between an atom of the substrate and one of the film.", "interface_dipole_eV": "How far joining raises the film's levels against the substrate's, from where a common vacuum level puts them.", "standard_errors": "Rough allowances for tied endings, a field in a slab, charge in r²SCAN's bands or a semimetal's gap on the k-mesh. They aren't statistical, and leave out the method's own error."}, "search": ["the learned potential PET-MAD, with D3's dispersion, relaxed 32 placings of 2 pairs of endings, and has a work of separation of 1.77 J/m² for this one", "BaTiO₃ ends, before relaxing and in one cell of its face, in O, BaTiO at 1.4 Å, O₂ at 2.8 Å (the cut goes through a plane of O₂, and leaves it partly filled, with O)", "LaNi₂ ends, before relaxing and in one cell of its face, in Ni₂, La₂Ni₂ at 1.3 Å, Ni₂ at 2.6 Å"], "other_endings": ["in the same DFT with LaNi₂ ending in La₂Ni₂, Ni₂ at 1.3 Å, La₂Ni₂ at 2.6 Å, which ranks 0.09 J/m² behind: electron barrier 0.20 eV, hole barrier 3.46 eV, dipole −0.81 eV and work of separation 1.68 J/m², with a bare work function of 2.74 eV for LaNi₂ and La–O nearest across (its joined cell's furthest atom, of La, moved 2.42 Å; less sure, for charge in r²SCAN's own bands, a rearranged joined cell, a rearranged bare slab and the start of a reaction or of mixing)"], "bonding": "shortest distance across 1.90 Å (Ni–O, the film's atom first); contacts within 1.17 times their covalent radii and 0.7 Å of both atoms' shortest: Ni–O 4.4 per nm² at 1.90–2.11 Å, La–O 13.2 per nm² at 2.40–2.76 Å, Ni–Ti 2.9 per nm² at 2.56–3.24 Å, Ni–Ba 1.5 per nm² at 3.76 Å", "structure": {"cell_A": [[4.017, 5.664, 0.0], [-7.988, 5.664, 0.0], [0.0, 0.0, 48.0]], "symbols": "O Ba Ti O O O Ba Ti O O O Ba Ti O O O Ba Ti O O O Ba Ti O O O Ba Ti O O O Ba Ti O O O Ba Ti O O O Ba Ti O O O Ba Ti O O O Ba Ti O O O Ba Ti O O O Ba Ti O O O Ba Ti O O O Ba Ti O O O Ba Ti O O O Ba Ti O O O Ba Ti O O O Ba Ti O O O Ba Ti O O O Ba Ti O O La La Ni Ni Ni Ni La La Ni Ni Ni Ni La La Ni Ni Ni Ni La La Ni Ni Ni Ni La La Ni Ni Ni Ni La La Ni Ni Ni Ni La La Ni Ni Ni Ni La La Ni Ni Ni Ni La La Ni Ni Ni Ni La La Ni Ni Ni Ni", "substrate_atoms": 105, "positions_from_the_learned_potential_A": [[-2.01, 9.9, 7.36], [-4.01, 5.64, 8.4], [-1.98, 8.7, 8.62], [-0.03, 8.33, 8.54], [-2.02, 9.82, 10.03], [-2.03, 6.91, 9.88], [0.02, 8.49, 11.39], [-1.93, 5.74, 11.34], [-4.06, 5.61, 11.34], [-2.02, 7.0, 12.76], [-2.02, 9.83, 12.79], [-3.99, 5.66, 14.19], [-1.94, 8.55, 14.19], [-0.05, 8.44, 14.19], [-2.02, 9.83, 15.59], [-2.02, 7.0, 15.62], [0.02, 8.49, 17.02], [-1.95, 5.72, 17.02], [-4.05, 5.6, 17.02], [-2.02, 7.0, 18.41], [-2.02, 9.83, 18.45], [-3.99, 5.66, 19.84], [-1.94, 8.55, 19.84], [-0.05, 8.44, 19.84], [-2.01, 9.86, 21.26], [-1.99, 7.02, 21.34], [0.01, 8.48, 22.69], [-1.98, 5.68, 22.66], [-3.97, 5.61, 22.69], [-1.96, 7.01, 24.18], [-2.03, 9.83, 24.03], [-3.99, 5.69, 25.29], [-1.97, 8.55, 25.5], [-4.03, 2.87, 25.6], [-6.09, 4.35, 26.73], [1.98, 4.23, 7.36], [4.0, 5.64, 8.4], [2.0, 3.03, 8.62], [-4.03, 8.33, 8.54], [1.97, 4.16, 10.03], [-6.03, 6.91, 9.88], [-3.98, 8.49, 11.39], [-5.93, 5.74, 11.34], [3.94, 5.61, 11.34], [-6.03, 7.0, 12.76], [1.97, 4.17, 12.79], [-3.97, 11.33, 14.19], [-5.94, 8.55, 14.19], [-4.05, 8.44, 14.19], [1.97, 4.17, 15.59], [-6.03, 7.0, 15.62], [-3.98, 8.49, 17.02], [-5.95, 5.72, 17.02], [3.95, 5.6, 17.02], [-6.03, 7.0, 18.41], [1.97, 4.17, 18.45], [-3.97, 11.33, 19.84], [-5.94, 8.55, 19.84], [-4.05, 8.44, 19.84], [1.98, 4.2, 21.29], [-6.02, 7.02, 21.32], [-3.98, 8.45, 22.63], [-6.05, 5.63, 22.63], [3.97, 5.61, 22.71], [-5.99, 6.95, 24.14], [1.97, 4.15, 24.14], [-4.05, 11.17, 25.47], [1.97, 2.79, 25.35], [-4.02, 8.33, 25.64], [1.9, 3.7, 27.0], [-2.03, 4.23, 7.36], [-0.0, 5.64, 8.4], [-2.0, 3.03, 8.62], [-0.04, 2.67, 8.54], [-2.03, 4.16, 10.03], [1.97, 6.91, 9.88], [0.0, 2.82, 11.39], [2.07, 5.74, 11.34], [-0.06, 5.61, 11.34], [1.98, 7.0, 12.76], [-2.03, 4.17, 12.79], [0.01, 5.66, 14.19], [-1.95, 2.89, 14.19], [-0.06, 2.77, 14.19], [-2.03, 4.17, 15.59], [1.98, 7.0, 15.62], [0.0, 2.83, 17.02], [2.05, 5.72, 17.02], [-0.05, 5.6, 17.02], [1.98, 7.0, 18.41], [-2.03, 4.17, 18.45], [0.01, 5.66, 19.84], [-1.95, 2.89, 19.84], [-0.06, 2.77, 19.84], [-2.0, 4.19, 21.3], [1.98, 7.02, 21.34], [-0.02, 2.79, 22.64], [1.96, 5.67, 22.62], [0.0, 5.6, 22.72], [1.94, 6.97, 24.19], [-1.95, 4.19, 24.24], [-0.02, 5.62, 25.6], [-1.93, 2.73, 25.46], [0.03, 2.54, 25.54], [-1.72, 3.6, 27.27], [-4.28, 8.34, 40.64], [0.29, 2.09, 40.63], [2.0, 6.63, 39.97], [-3.99, 10.88, 39.97], [1.89, 4.36, 39.04], [-5.9, 6.07, 39.03], [-0.43, 1.07, 37.54], [-3.57, 9.35, 37.54], [-6.0, 8.05, 37.65], [-0.01, 3.8, 37.65], [-6.0, 5.93, 36.17], [1.99, 4.5, 36.17], [-4.46, 8.11, 34.84], [0.45, 2.33, 34.84], [2.0, 6.64, 34.84], [-3.99, 10.88, 34.84], [2.04, 4.53, 33.5], [-6.02, 5.89, 33.53], [-0.25, 1.09, 31.94], [-3.65, 9.3, 31.91], [-6.0, 8.05, 32.16], [0.01, 3.83, 32.19], [-5.84, 6.25, 30.45], [1.85, 4.3, 30.71], [-4.15, 8.28, 28.23], [0.26, 2.21, 28.28], [2.0, 6.58, 29.94], [-4.02, 10.87, 29.61], [1.9, 4.99, 28.34], [-6.17, 5.65, 28.16], [-0.29, 5.51, 40.64], [-3.71, 4.92, 40.63], [-1.99, 9.47, 39.97], [0.0, 8.05, 39.97], [-2.1, 7.19, 39.04], [-1.9, 3.24, 39.03], [-4.43, 3.91, 37.54], [0.43, 6.52, 37.54], [-2.0, 5.22, 37.65], [-4.0, 6.63, 37.65], [-2.0, 3.1, 36.17], [-2.0, 7.33, 36.17], [-0.46, 5.27, 34.84], [-3.55, 5.16, 34.84], [-1.99, 9.47, 34.84], [0.0, 8.05, 34.84], [-1.98, 7.41, 33.49], [-2.01, 3.09, 33.53], [-4.4, 4.14, 31.8], [0.51, 6.61, 32.2], [-1.97, 5.25, 32.24], [-4.02, 6.67, 32.19], [-1.95, 3.13, 30.95], [-2.1, 7.21, 30.84], [-0.89, 5.11, 29.35], [-4.02, 3.86, 27.95], [-2.06, 9.41, 29.74], [0.02, 7.84, 29.8], [-1.83, 7.27, 28.29], [-2.29, 1.66, 27.77]], "relaxed_positions_A": [[-2.01, 9.9, 7.36], [-4.01, 5.64, 8.4], [-1.98, 8.7, 8.62], [-0.03, 8.33, 8.54], [-2.02, 9.82, 10.03], [-2.03, 6.91, 9.88], [0.02, 8.49, 11.39], [-1.93, 5.74, 11.34], [-4.06, 5.61, 11.34], [-2.02, 7.0, 12.76], [-2.02, 9.83, 12.79], [-3.99, 5.66, 14.19], [-1.94, 8.55, 14.19], [-0.05, 8.44, 14.19], [-2.02, 9.83, 15.59], [-2.02, 7.0, 15.62], [0.02, 8.49, 17.02], [-1.95, 5.72, 17.02], [-4.05, 5.6, 17.02], [-2.02, 7.0, 18.41], [-2.02, 9.83, 18.45], [-3.99, 5.66, 19.84], [-1.94, 8.55, 19.84], [-0.05, 8.44, 19.84], [-2.0, 9.87, 21.26], [-2.0, 7.03, 21.33], [0.02, 8.47, 22.67], [-1.97, 5.67, 22.64], [-3.99, 5.61, 22.69], [-1.96, 7.01, 24.2], [-2.04, 9.81, 24.05], [-3.99, 5.69, 25.29], [-1.96, 8.55, 25.46], [-4.03, 2.86, 25.62], [-6.1, 4.27, 26.78], [1.98, 4.23, 7.36], [4.0, 5.64, 8.4], [2.0, 3.03, 8.62], [-4.03, 8.33, 8.54], [1.97, 4.16, 10.03], [-6.03, 6.91, 9.88], [-3.98, 8.49, 11.39], [-5.93, 5.74, 11.34], [3.94, 5.61, 11.34], [-6.03, 7.0, 12.76], [1.97, 4.17, 12.79], [-3.97, 11.33, 14.19], [-5.94, 8.55, 14.19], [-4.05, 8.44, 14.19], [1.97, 4.17, 15.59], [-6.03, 7.0, 15.62], [-3.98, 8.49, 17.02], [-5.95, 5.72, 17.02], [3.95, 5.6, 17.02], [-6.03, 7.0, 18.41], [1.97, 4.17, 18.45], [-3.97, 11.33, 19.84], [-5.94, 8.55, 19.84], [-4.05, 8.44, 19.84], [1.98, 4.2, 21.28], [-6.02, 7.03, 21.31], [-3.98, 8.45, 22.62], [-6.03, 5.64, 22.61], [3.97, 5.61, 22.7], [-5.99, 6.95, 24.16], [1.97, 4.15, 24.14], [-4.03, 11.18, 25.46], [1.98, 2.79, 25.35], [-4.03, 8.34, 25.63], [1.89, 3.7, 27.02], [-2.03, 4.23, 7.36], [-0.0, 5.64, 8.4], [-2.0, 3.03, 8.62], [-0.04, 2.67, 8.54], [-2.03, 4.16, 10.03], [1.97, 6.91, 9.88], [0.0, 2.82, 11.39], [2.07, 5.74, 11.34], [-0.06, 5.61, 11.34], [1.98, 7.0, 12.76], [-2.03, 4.17, 12.79], [0.01, 5.66, 14.19], [-1.95, 2.89, 14.19], [-0.06, 2.77, 14.19], [-2.03, 4.17, 15.59], [1.98, 7.0, 15.62], [0.0, 2.83, 17.02], [2.05, 5.72, 17.02], [-0.05, 5.6, 17.02], [1.98, 7.0, 18.41], [-2.03, 4.17, 18.45], [0.01, 5.66, 19.84], [-1.95, 2.89, 19.84], [-0.06, 2.77, 19.84], [-2.0, 4.19, 21.29], [1.98, 7.02, 21.32], [-0.02, 2.79, 22.64], [1.98, 5.67, 22.61], [-0.0, 5.6, 22.71], [1.95, 6.97, 24.19], [-1.97, 4.18, 24.23], [-0.03, 5.61, 25.6], [-1.94, 2.73, 25.45], [0.02, 2.55, 25.54], [-1.74, 3.61, 27.25], [-4.28, 8.37, 40.72], [0.29, 2.12, 40.71], [2.0, 6.66, 40.05], [-3.99, 10.91, 40.05], [1.89, 4.39, 39.12], [-5.9, 6.1, 39.11], [-0.43, 1.1, 37.62], [-3.57, 9.38, 37.62], [-6.0, 8.08, 37.73], [-0.01, 3.83, 37.74], [-6.0, 5.96, 36.25], [1.99, 4.53, 36.25], [-4.46, 8.14, 34.92], [0.45, 2.36, 34.92], [2.0, 6.67, 34.92], [-3.99, 10.91, 34.92], [2.04, 4.56, 33.59], [-6.02, 5.95, 33.6], [-0.24, 1.16, 31.96], [-3.66, 9.32, 31.96], [-5.99, 8.1, 32.16], [0.01, 3.88, 32.25], [-5.86, 6.23, 30.49], [1.84, 4.38, 30.75], [-4.18, 8.3, 28.23], [0.24, 2.23, 28.27], [1.98, 6.67, 29.94], [-4.03, 10.9, 29.67], [1.9, 5.01, 28.4], [-6.17, 5.63, 28.21], [-0.29, 5.54, 40.72], [-3.71, 4.95, 40.71], [-1.99, 9.5, 40.05], [0.0, 8.08, 40.05], [-2.1, 7.22, 39.12], [-1.9, 3.27, 39.11], [-4.43, 3.94, 37.62], [0.43, 6.55, 37.62], [-2.0, 5.25, 37.73], [-4.0, 6.66, 37.74], [-2.0, 3.13, 36.25], [-2.0, 7.36, 36.25], [-0.46, 5.3, 34.92], [-3.55, 5.19, 34.92], [-1.99, 9.5, 34.92], [0.0, 8.08, 34.92], [-1.99, 7.44, 33.57], [-2.0, 3.14, 33.63], [-4.41, 4.19, 31.89], [0.51, 6.62, 32.28], [-1.97, 5.27, 32.32], [-4.02, 6.69, 32.23], [-1.95, 3.17, 31.06], [-2.07, 7.24, 30.93], [-0.85, 5.15, 29.36], [-4.01, 3.88, 27.97], [-2.07, 9.43, 29.81], [0.03, 7.93, 29.88], [-1.81, 7.3, 28.44], [-2.32, 1.64, 27.74]], "largest_force_eV_per_A": 0.046}, "notes_on_the_results": {"warnings": ["BaTiO₃'s bare levels, and so the dipole, are those of its partly filled plane, and may be far from a real surface's. So may the line-up, where the crystals hardly bond.", "The Fermi level has reached r²SCAN's own conduction band, whose carriers hold it back, so the barriers are less sure. The edges are read just behind the relaxed atoms.", "The joined cell has rearranged, moving an atom of La in LaNi₂ by 2.0 Å, and another search could end elsewhere.", "The crystals have begun to react or mix, and the values include that. These atoms have lost at least half of their shortest bonds to their own crystal, and are bonded to the other: 1 La of LaNi₂ (from Ni to O).", "Alone, the slab of LaNi₂ has rearranged, moving an atom of La by 3.0 Å. Its bare levels are that slab's, and the work is measured against it."]}, "run_times": ["structure search with the learned potential PET-MAD and D3 (165 atoms): 314 s on 16 vCPUs (Intel Xeon).", "r²SCAN+rVV10 potentials and edges of a bulk crystal in our DFT code (5 atoms): 8 s on 16 vCPUs (Intel Xeon).", "HSE06 band edges of a bulk crystal in our DFT code (5 atoms): 6 s on 16 vCPUs (AMD EPYC).", "r²SCAN+rVV10 relaxation of a slab in our DFT code, 3 runs (105 to 165 atoms): 117 to 1,902 s each on 16 vCPUs (Intel Xeon).", "r²SCAN+rVV10 single point of a slab in our DFT code, 2 runs (165 atoms): 428 to 712 s each on 60 vCPUs (Intel Xeon).", "r²SCAN+rVV10 single point of a slab in our DFT code (105 atoms): 357 s on 16 vCPUs (Intel Xeon).", "r²SCAN+rVV10 relaxation of a slab in our DFT code, 2 runs (60 atoms): 396 to 667 s each on 16 vCPUs (Intel Xeon).", "r²SCAN+rVV10 single point of a slab in our DFT code, 2 runs (60 atoms): 941 to 1,344 s each on 16 vCPUs (Intel Xeon)."]}